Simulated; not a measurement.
{"what": "One O atom of 5 eV hits a rearranged form of amorphous Si₃N₄ with F and NH, along the normal, as an ion from a plasma would", "aimed_at": "a point 0.1 Å from the highest Si atom", "series": "Other records change one of the energy, the projectile, the angle, the aim and the surface.", "method": "Born–Oppenheimer dynamics on r²SCAN forces from plane-wave PAW DFT in VASP, at a cutoff of 400 eV, with the PAW files Si_GW, N_GW_new, H_GW, F_GW_new and O_GW_new, the Γ point, Gaussian smearing of 0.08 eV and no dipole correction. Our script moved the atoms by velocity Verlet, with a varying time step. The slab was relaxed in r²SCAN, to forces of 0.02 eV/Å, and starts at rest, with no thermal or zero-point motion. The O arrives as a neutral atom with 5 eV far from the surface, and stands for an ion that has been neutralised on its way in. It starts spin-polarised, and the total spin is free to change. A lower spin is tried as it nears an atom, and is taken once it's the lower state, with the difference going into the projectile's motion. The atoms at the slab's back are on weak springs, with friction and a mass of at least 16 daltons, so that they take up the shock as a deep solid would. Atoms over 6.1 Å to the side of the first contact have a weaker friction, which takes up what would have spread sideways, unless the projectile has touched them or they're off their sites. Spin-polarised states are tried as atoms come loose. They're also tried every 70 steps while a bond is broken. If a trial's state is lower, and the atom or group that gains the moment is loose, that gets the difference back as motion, having been pulled back by too high a state. Otherwise the difference is lost. Whatever comes clear of the slab is taken out of the cell, and its energy is corrected for the rest of its way by calculating it and the slab apart. The run ends 60 fs after the last atom had 1 eV or was on its way out, or at a limit of time or steps. It goes on for up to 510 fs after the hardest collision while a halogen, or a projectile heavier than He, is driven in and most of the energy is potential, since it may then rebound. If a bond has changed, an atom other than H is over 2 Å from its place, or the slab has gained or lost an atom, it's then relaxed with its back held, which is a sudden quench.", "surface": "The slab was cut from a glass that learned NEP potentials quenched from the melt, and that r²SCAN+rVV10 relaxed to zero stress. Its lower part is held, and the cut bonds there are capped with H. The learned PET-MAD-S 1.6 annealed both the glass and the slab's top, and r²SCAN+rVV10 then chose among several forms. This is one patch of 1.2 nm² of one glass, whose sites differ from each other and from other patches'. Its top has tetrahedra that share an edge, which may be unusually reactive. All that, and any count in its name, describes the surface as it was first made. A further search with nothing added, on learned potentials and then in DFT, found a rearranged form, which is the start here. Its energy against the first, in eV a cell, is -0.44 in r²SCAN+rVV10, -0.82 in RPBE and -0.46 in rev-vdW-DF2. Back bonds broken: 2 Si–N. New ones: 2 Si–N. Pairs of tetrahedra that share an edge, which may be unusually reactive: 6, against 5 at first. A real surface needn't have this form. For this impact it was repeated sideways, to 2 times the area. The cell is Si₆₂N₈₂F₁₀H₃₆, over 233 Å², and 8.8 Å thick. Here only 54 atoms count as its back, and the rest are free.", "known_errors": "This is one trajectory, and no yield or mean. The first collision changes smoothly with the aim and the energy, but what leaves and what damage stays can change wholly with a shift of a few tenths of an Å, as a real surface's vibrations would bring. The surface is undamaged, where one under a plasma is soon disordered. The electrons stay in their ground state, so an ion's neutralisation energy and any heating of the electrons are left out. Along the part of its path that lies no more than 1 Å outside the slab, Lindhard and Scharff's formula puts the projectile's loss to them at 0.4 eV (9% of its energy), which is only a rough guide for so slow an atom, and ignores the slab's gap, which should lessen it. A real atom needs spin–orbit coupling to change its total spin, and so may well keep it through a collision in which this one loses it. The usual cells' sizes and frictions were tested with the learned potential NEP89 and a ZBL repulsion, on 780 impacts of Ar at 25 to 75 eV on 13 surfaces, against cells of about 800 to 1,500 atoms, which for the amorphous ones were wider but no deeper. The projectile's fate was the same in 97%, and the energy that it kept differed by a mean 0.4% of the impact's. Where either cell lost an atom off its top, both lost as many in about 70%. The counts of broken bonds differed by 28% of their mean. This sort of impact hasn't been checked against measurements.", "doubts": ["Some of these results are doubtful; see the notes after them."], "depths": "Depths count down from the host's top, which is the highest atom of its own elements in the slab at rest, outside any loose molecule, and are negative above that. Bonds are judged by distance.", "first_atoms_near_the_line_of_flight_in_r²SCAN": [{"atom": "F", "depth_Å": -0.63, "off_the_line_by_Å": 0.69, "bonded_to": "1 Si", "its_shortest_bond_Å": 1.59, "Bader_charge_e": -0.84}, {"atom": "Si", "depth_Å": 0.82, "off_the_line_by_Å": 0.1, "bonded_to": "3 N and 1 F", "its_shortest_bond_Å": 1.59, "Bader_charge_e": 3.11}, {"atom": "N", "depth_Å": 0.68, "off_the_line_by_Å": 1.72, "bonded_to": "3 Si", "its_shortest_bond_Å": 1.72, "Bader_charge_e": -2.3}, {"atom": "N", "depth_Å": 1.51, "off_the_line_by_Å": 1.53, "bonded_to": "3 Si", "its_shortest_bond_Å": 1.74, "Bader_charge_e": -2.3}], "outcome_in_r²SCAN": "The O stays, and once relaxed lies 0.1 Å above the host's top, bonded to 1 Si and 1 N (1.44 to 1.63 Å). Nothing leaves within 279 fs. Once relaxed, atoms of the slab that have moved by over 1 Å: none. The furthest move is 0.86 Å. Bonds between its remaining atoms that are broken: 1 Si–N. New ones: none.", "the_trajectory_in_r²SCAN": {"fs": 279, "steps": 190, "the_projectile's_greatest_depth_Å": 0.1, "its_closest_approaches_Å": {"F": 1.5, "N": 1.24, "Si": 1.5}, "greatest_kinetic_energy_of_one_of_the_slab's_atoms_eV": {"Si": {"in_the_trajectory": 1.06, "from_a_head-on_collision_of_two_free_atoms": 4.62}, "N": {"in_the_trajectory": 1.75, "from_a_head-on_collision_of_two_free_atoms": 4.98}, "F": {"in_the_trajectory": 1.51, "from_a_head-on_collision_of_two_free_atoms": 4.96}, "H": {"in_the_trajectory": 0.11, "from_a_head-on_collision_of_two_free_atoms": 1.12}}, "where_the_energy_is_at_the_end_eV": {"the_motion_of_all_that_left": 0.0, "the_motion_of_all_that_stayed": 2.83, "potential_energy": 0.15, "taken_up_by_friction": 2.11, "lost_in_changes_of_electronic_state": 0.08, "lost_by_the_total's_error": -0.16}, "some_steps": {"columns": ["fs", "the projectile's depth, Å", "its kinetic energy, eV", "its nearest atom, Å", "the slab's kinetic energy, eV", "the potential energy, eV"], "rows": [[1.2, -3.41, 5.02, "F 2.86", 0.0, -0.02], [9.3, -2.78, 4.96, "F 2.26", 0.0, 0.06], [17.4, -2.17, 3.79, "F 1.71", 0.07, 1.14], [29.9, -1.53, 1.72, "F 1.52", 1.1, 2.09], [44.9, -1.03, 1.67, "Si 2.12", 1.62, 1.6], [56.9, -0.58, 2.88, "N 1.70", 2.19, -0.2], [67.2, -0.09, 0.95, "N 1.24", 1.86, 2.13], [70.2, -0.03, 0.38, "N 1.34", 2.7, 1.81], [121.2, -0.46, 0.42, "Si 1.71", 2.43, 1.95], [143.7, -0.31, 0.31, "N 1.48", 2.48, 1.88], [181.2, -0.1, 0.4, "N 1.53", 3.7, 0.2], [257.7, -0.08, 0.22, "N 1.51", 2.99, 0.05]]}}, "the_hardest_collision": {"about": "The step with the greatest force on the projectile, before anything had left. Its potential energy counts from the slab at rest and the projectile far away, and is a single point in each method on r²SCAN's structures.", "fs": 67.2, "depth_Å": -0.09, "nearest_atom": "N", "distance_Å": 1.24, "r²SCAN_force_eV_per_Å": 12.6, "the_projectile's_kinetic_energy_eV": 0.95, "potential_energy_eV": {"r²SCAN": 2.13, "r²SCAN+rVV10": 2.0, "PBEsol": 0.99, "RPBE": 2.34}, "the_methods'_spread": "1.35 eV, which is 27% of the impact's energy"}, "afterwards": {"about": "The slab was relaxed in r²SCAN to forces of 0.07 eV/Å, which can leave a few tenths of an eV of strain. The lasting energy is that of this slab over the untouched slab's and the free projectile's. The other methods' are single points on r²SCAN's structures.", "lasting_energy_eV (negative is downhill)": {"r²SCAN": -2.79, "r²SCAN+rVV10": -2.87, "PBEsol": -3.47, "RPBE": -2.51}, "methods_on_its_sign": "they agree", "the_projectile's_place": "0.35 -0.93 0.09"}, "starting_structure": {"about": "36 atoms at and beneath the first contact, relaxed in r²SCAN. All places are in Cartesian Å, with x and y from the aim, and z from the host's top. The line of flight crosses x = y = 0 at z = -0.82.", "cell": [[-10.136, 10.854, 0.0], [-11.321, -10.854, 0.0], [0.0, 0.0, 22.8]], "r²SCAN_gap_on_these_k-points_eV": 4.48, "atoms": ["H -0.74 -4.56 0.65", "F -0.57 0.39 0.63", "F 4.21 -1.26 0.61", "N -0.95 -3.81 0.00", "F 0.01 3.48 -0.33", "H -4.29 -0.76 -0.58", "N 0.83 -1.51 -0.68", "F -3.28 1.60 -0.72", "H -3.97 -2.93 -0.75", "Si -0.09 -0.03 -0.82", "Si 4.26 -1.42 -0.97", "H -3.44 3.72 -0.99", "Si 0.14 -3.04 -1.05", "N -4.80 -1.24 -1.32", "Si -2.01 -3.96 -1.37", "N 3.33 -2.83 -1.45", "N 0.87 1.25 -1.51", "H 3.93 2.52 -1.72", "N 3.14 -0.34 -1.73", "Si 0.15 2.81 -1.78", "N -1.55 -0.13 -1.82", "Si 2.08 -1.66 -1.86", "N 1.16 -4.24 -1.93", "Si -2.51 1.27 -2.09", "N -1.12 -2.73 -2.20", "N -1.48 2.64 -2.41", "Si 2.34 0.97 -2.44", "N 3.35 2.30 -2.53", "N 1.06 3.92 -2.77", "Si -1.52 -1.33 -3.12", "N -3.85 0.73 -3.13", "N 1.21 -1.76 -3.31", "N -3.04 -1.89 -3.71", "N 1.73 0.82 -4.09", "N -0.88 -0.31 -4.52", "Si 0.84 -0.61 -4.52"]}, "notes_on_the_results": {"doubts": ["The total energy rose by up to 0.16 eV (3% of the impact's energy)."]}, "run_times": ["r²SCAN relaxation in VASP, 2 runs (190 atoms): 3,212 to 3,741 s each on 32 vCPUs (AMD EPYC, Intel Xeon).", "single points of a free atom or molecule in VASP, in several spin states (r²SCAN) (1 atoms): 85 s on 16 vCPUs (AMD EPYC).", "a leg of a r²SCAN trajectory in VASP, 4 runs (191 atoms): 3,619 to 7,376 s each on 32 vCPUs (AMD EPYC).", "r²SCAN relaxation in VASP, after an impact (191 atoms): 2,038 s on 32 vCPUs (Intel Xeon).", "single points in VASP (r²SCAN, r²SCAN+rVV10, PBEsol, RPBE), 3 runs (190 to 191 atoms): 456 to 682 s each on 32 vCPUs (AMD EPYC, Intel Xeon).", "single points of a free atom or molecule in VASP, in several spin states (r²SCAN, r²SCAN+rVV10, PBEsol, RPBE) (1 atoms): 234 s on 16 vCPUs (AMD EPYC).", "r²SCAN single point in VASP, with Bader's charges by critic2 (190 atoms): 361 s on 32 vCPUs (AMD EPYC)."]}